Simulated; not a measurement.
{"film": "amorphous In–W oxide (In:W = 5:1)", "defect": "an oxygen vacancy", "series": "Oxygen vacancies in amorphous In–W oxide (In:W = 5:1), from site to site", "method": "Plane-wave PAW DFT in our DFT code, at the one k-point (¼, ¼, ¼) and at the film's own fixed lattice. r²SCAN found the structures, with the middle of a smooth cutoff at 330 eV in the searches and then at 540 eV. HSE06, DD-PBE0 and HISS are single points at those structures, at 510 eV. DD-PBE0 has 1/ε∞ = 0.258 of exact exchange, by the film's calculated ε∞, and HISS is a double range-separated hybrid. An even number of electrons was relaxed without spin, and then tested for a lower magnetic state in r²SCAN, but in the hybrids' single points only at saddles with a narrow gap, and where W has about a fifth or more of r²SCAN's highest filled level. \"HSE06, relaxed\" is no single point, but has each structure converged again in HSE06. At each charge DFT relaxed starting structures about the site, and for a full shell that stayed there a learned potential proposed more. The lowest form at the site was taken, which needn't be the lowest in the cell. Where hops were searched, it then settled, step by step, into any lower minimum that it reaches with its electrons kept, either over less than 0.2 eV or, if that minimum is no hop away, by a way no higher than its lowest hop. Values are for the settled form unless they say otherwise. No search was made for single electrons on one or two W ions, which r²SCAN may not hold. A vacancy lies at that O site of the perfect film which is left over when all O are matched to those by the least movement, so it can move while trapped electrons stay on some of the same metals. An ionised one often settles at another site, and its main level then includes that move. Annealing, which wasn't done, would let an ionised one find lower sites and the glass close up further about it, and so raise its levels. Where no other start held two electrons, some moved metals or an O by 1 to 3 Å to make room for them, and how fast such a form arises is unknown. A hop moves an O or H by over 1.5 Å to another site, or changes what an H is bonded to. It keeps any trapped electrons at every minimum and saddle on its way, and in r²SCAN has a barrier back of at least 0.15 eV. Its barrier is r²SCAN's highest saddle over the start, with no zero-point energy or correction for images. Where it has several, those within 0.1 eV of that one were tested too, and some lower ones, as where its prefactor is large. Its rate adds the waiting time over any of them that lengthens the wait by a quarter or more in some method. An untested one may still be the slowest. A rate is along that one way, and counts no time in any minimum but the start. A hop's end may fall further. A single hop may be undone, so these aren't the activation energies of diffusion. Climbing-image nudged elastic bands (NEBs) ran towards the likeliest neighbouring minima. A saddle was sought at each hump, and any that converged was relaxed down both sides, until saddles, or NEBs with no hump, joined the two ends, or a few rounds had run. The lowest hops found are given, with each sort of end in turn. Rates are from harmonic transition-state theory with quantum modes and no thermal expansion, times Skodje and Truhlar's tunnelling factor for a parabolic barrier. A prefactor is one saddle's rate divided by exp(−barrier/kT), so it includes the zero-point energy, which the barrier leaves out. Every method's rate has r²SCAN's prefactor, in which any other mode within 15 cm⁻¹ of zero counts as 15. The modes are the whole cell's, at the lower cutoff. Structures and charges are r²SCAN's. A metal counts as bonded to O and to H within 2.65 and 2.45 Å for In and 2.55 and 2.25 Å for W. A bond to O is broken or made if it passes that by 0.15 Å on both sides. Coordinates are in Å from the O, the vacant site, the H or the middle of two H.", "film's_making": "The film is modelled by 6 cubic and periodic cells of 165 atoms, with no surface and no hydrogen of their own. They're fully oxidised (In at +3, W at +6), so no cation dopes them, and they have no carriers. A learned potential cooled each from a melt, at 30 K/ps from 1,900 to 700 K, at no pressure. Its cations began mixed at random, and cells so small can't show whether they would separate. r²SCAN relaxed the cells to zero pressure, though a cube keeps a shear stress, mostly of 1 to 2 GPa, and aged them: it put a vacancy (neutral, and +2) or a proton at each O, or a hydride beside each metal atom, relaxed, undid that and relaxed again, and kept forms that were over 0.04 eV lower with no O–O or metal–metal bond. A wider search can still find lower ones. A sputtered or ALD film isn't made so, and its structure may differ.", "known_errors": "A random sample of defects was repeated, across some tens of amorphous oxides of In or Sn with various other cations. At the same structures, 55 r²SCAN barriers differed in VASP by 0.04 eV (root mean square; 5% of their mean). Against the RPA at the same structures, 227 barriers differed by 14% of their mean in r²SCAN, 8% in HSE06, 7% in DD-PBE0 and 18% in HISS (root mean squares). On average r²SCAN's were 7% lower, and HISS's 7% higher. The following tests are of the same methods in amorphous In–Ga–Zn oxides, and not in this film. At 34 sites r²SCAN's search was repeated with twice the effort and another seed. Of their 50 lowest barriers, 37 stayed within 0.05 eV. The rest moved by a median of 24%, and three several-fold, mostly as the defect began in another form. At the full cutoff and with opposite finite differences, 12 hops' r²SCAN prefactors moved by 0.08 of a decade (root mean square; 20%), but the harmonic approximation itself wasn't tested. Converged again in cells eight times as large, in r²SCAN at the lower cutoff, 61 barriers moved by 0.10 eV (root mean square; 12% of their mean), and most where the defect rearranges the film widely. Nine more had saddles whose filled level lay over r²SCAN's conduction edge or within 0.3 eV of it, and at least four of those ionised. Even with their electrons kept at the defect, the nine fell by 25% on average (17% in HSE06 at those structures), and two by over 75%. ", "lab_check": "Nothing that this method gives for defects in this film has been checked against measurements. Against six measured amorphous oxides with Sn or Mg, HSE06's gaps were on average 31% too narrow, and HISS's and DD-PBE0's 12 and 15% off (root mean squares). What follows is of the same method in oxides of In, Ga and Zn alone. We found no measured barrier or rate that is known to be this defect's, so these values are unchecked. Models of films' anneals and transistors' drift that were built on like calculations have missed their tests against measurements.", "cell": {"atoms": "In50 W10 O105", "side_Å": 13.17, "film's_density_g/cm³": 6.73}, "site": "cell 6, site 94 (In3W), an O that was chosen at random, apart from its cell's others", "charges": [{"charge": "+2", "start": {"vacant_O_site_in_the_perfect_film,_which_isn't_the_chosen_one": {"its_metals_(and_how_many_O_each_has)": "In at 2.15 Å (6 O), In at 2.20 Å (6 O), In at 2.21 Å (6 O), In at 2.24 Å (6 O)", "Bader_charge_e": -1.28, "electron's_potential_energy_over_the_mean_at_O_eV": 0.44}}, "search": "14 relaxations at neighbouring places, 28 NEBs and 30 saddles", "hops": [{"hop": "the vacancy moves", "saddles_on_the_way": 3, "film's_change": {"furthest_move": "O by 2.14 Å", "move_over_0.5_Å": "7 O and 2 In", "bonds_broken": "5 In–O and 1 W–O", "bonds_made": "5 In–O"}, "saddle": {"its_unstable_mode_moves_most": "O", "moving_O's_metals": "In at 1.99 Å (4 O), In at 2.07 Å (6 O)", "atoms_within_3.5_Å_of_the_moving_O_xyz": "O 0.00 0.00 0.00; In -1.94 0.42 -0.05; In 0.81 -1.87 0.35; O 2.38 -1.30 -0.91; O -0.95 -2.15 1.82; O -0.82 2.74 0.95; O 2.63 0.92 1.47; In 1.68 -0.59 -2.70; O -2.84 -1.47 -0.54; O -0.41 -3.07 -1.07; In 1.35 2.49 1.67; O 1.83 -1.56 2.27; O 0.48 1.05 -3.17; In -1.43 -0.51 3.02; O 1.36 3.14 -0.39; O -2.74 0.73 1.96", "imaginary_wavenumber_cm⁻¹": 92}, "end": {"metals_about_the_emptied_site": "In4"}, "end_over_the_start_eV": {"r²SCAN": 0.12, "HSE06": 0.32, "DD-PBE0": 0.33, "HISS": 0.58, "HSE06, relaxed": 0.34}, "barrier_eV": {"r²SCAN": 0.5, "HSE06": 0.65, "DD-PBE0": 0.66, "HISS": 0.88, "HSE06, relaxed": 0.66}, "barrier's_range_across_methods": {"eV": 0.38, "percent_of_their_mean": 57}, "zero-point_change_eV": -0.04, "rates": {"100 °C": {"prefactor_THz": 29.0, "log10_of_the_rate_per_second": {"r²SCAN": 6.7, "HSE06": 4.7, "DD-PBE0": 4.6, "HISS": 1.5, "HSE06, relaxed": 4.5}, "range_in_decades": 5.2}, "250 °C": {"prefactor_THz": 26.0, "log10_of_the_rate_per_second": {"r²SCAN": 8.6, "HSE06": 7.2, "DD-PBE0": 7.1, "HISS": 4.9, "HSE06, relaxed": 7.0}, "range_in_decades": 3.7}, "400 °C": {"prefactor_THz": 25.0, "log10_of_the_rate_per_second": {"r²SCAN": 9.7, "HSE06": 8.6, "DD-PBE0": 8.5, "HISS": 6.8, "HSE06, relaxed": 8.4}, "range_in_decades": 2.9}}}, {"hop": "the vacancy moves", "saddles_on_the_way": 1, "film's_change": {"furthest_move": "O by 2.47 Å", "move_over_0.5_Å": "6 O and 2 In", "bonds_broken": "4 In–O and 1 W–O", "bonds_made": "6 In–O"}, "saddle": {"its_unstable_mode_moves_most": "O", "moving_O's_metals": "In at 2.07 Å (5 O), In at 2.19 Å (5 O), In at 2.50 Å (6 O)", "atoms_within_3.5_Å_of_the_moving_O_xyz": "O 0.00 0.00 0.00; In 2.01 0.48 0.11; In -0.69 1.14 1.74; In -0.74 -2.13 1.09; O -1.61 0.41 -2.12; O 1.40 1.49 1.82; O -2.34 -1.41 0.02; W -0.38 1.81 -2.13; O 1.52 1.02 -2.17; O -0.38 -0.77 2.73; In -1.62 -1.71 -2.04; O -2.63 1.54 1.00; O 3.26 -1.06 -0.37; In -3.38 0.47 -0.69", "imaginary_wavenumber_cm⁻¹": 168}, "end": {"metals_about_the_emptied_site": "In3"}, "end_over_the_start_eV": {"r²SCAN": -0.54, "HSE06": -0.51, "DD-PBE0": -0.51, "HISS": -0.43, "HSE06, relaxed": -0.5}, "barrier_eV": {"r²SCAN": 1.1, "HSE06": 1.19, "DD-PBE0": 1.19, "HISS": 1.33, "HSE06, relaxed": 1.2}, "barrier's_range_across_methods": {"eV": 0.23, "percent_of_their_mean": 19}, "zero-point_change_eV": -0.04, "rates": {"100 °C": {"prefactor_THz": 44.0, "log10_of_the_rate_per_second": {"r²SCAN": -1.2, "HSE06": -2.4, "DD-PBE0": -2.5, "HISS": -4.3, "HSE06, relaxed": -2.6}, "range_in_decades": 3.2}, "250 °C": {"prefactor_THz": 41.0, "log10_of_the_rate_per_second": {"r²SCAN": 3.1, "HSE06": 2.2, "DD-PBE0": 2.1, "HISS": 0.8, "HSE06, relaxed": 2.0}, "range_in_decades": 2.2}, "400 °C": {"prefactor_THz": 40.0, "log10_of_the_rate_per_second": {"r²SCAN": 5.4, "HSE06": 4.7, "DD-PBE0": 4.7, "HISS": 3.6, "HSE06, relaxed": 4.6}, "range_in_decades": 1.7}}}, {"hop": "the vacancy moves", "saddles_on_the_way": 1, "film's_change": {"furthest_move": "O by 2.33 Å", "move_over_0.5_Å": "6 O and 3 In", "bonds_broken": "6 In–O and 1 W–O", "bonds_made": "7 In–O and 1 W–O"}, "saddle": {"its_unstable_mode_moves_most": "O", "moving_O's_metals": "In at 2.09 Å (5 O), In at 2.28 Å (5 O), In at 2.29 Å (5 O)", "atoms_within_3.5_Å_of_the_moving_O_xyz": "O 0.00 0.00 0.00; In 2.01 0.56 0.15; In -1.04 -1.45 -1.42; In -0.70 1.12 1.87; O -1.71 0.47 -1.97; O -2.34 -1.36 0.30; O 1.35 1.51 1.87; O 1.43 1.13 -2.08; W -0.47 1.94 -2.01; In -0.87 -2.33 1.47; O -0.36 -0.77 2.87; O -2.61 1.61 1.19; O 3.28 -0.99 -0.21; O 0.41 -2.35 -2.54", "imaginary_wavenumber_cm⁻¹": 153}, "end": {"metals_about_the_emptied_site": "In2W"}, "end_over_the_start_eV": {"r²SCAN": 0.16, "HSE06": 0.41, "DD-PBE0": 0.42, "HISS": 0.68}, "barrier_eV": {"r²SCAN": 1.17, "HSE06": 1.44, "DD-PBE0": 1.46, "HISS": 1.78, "HSE06, relaxed": 1.44}, "barrier's_range_across_methods": {"eV": 0.61, "percent_of_their_mean": 42}, "zero-point_change_eV": -0.1, "rates": {"100 °C": {"prefactor_THz": 590.0, "log10_of_the_rate_per_second": {"r²SCAN": -1.0, "HSE06": -4.7, "DD-PBE0": -4.9, "HISS": -9.2, "HSE06, relaxed": -4.7}, "range_in_decades": 8.3}, "250 °C": {"prefactor_THz": 420.0, "log10_of_the_rate_per_second": {"r²SCAN": 3.4, "HSE06": 0.7, "DD-PBE0": 0.6, "HISS": -2.5, "HSE06, relaxed": 0.7}, "range_in_decades": 5.9}, "400 °C": {"prefactor_THz": 370.0, "log10_of_the_rate_per_second": {"r²SCAN": 5.8, "HSE06": 3.8, "DD-PBE0": 3.7, "HISS": 1.3, "HSE06, relaxed": 3.7}, "range_in_decades": 4.6}}, "notes": ["At the end, relaxing in HSE06 led to another structure, with a move of 2.3 Å, so that has no value."]}]}, {"charge": "0", "start": {"vacant_O_site_in_the_perfect_film": {"its_metals_(and_how_many_O_each_has)": "In at 2.17 Å (6 O), In at 2.17 Å (6 O), W at 2.22 Å (5 O), In at 2.23 Å (6 O)", "Bader_charge_e": -1.29, "electron's_potential_energy_over_the_mean_at_O_eV": -0.0}, "trapped_electrons": {"of_the_highest_filled_level": "In with 5 O has 19% (and gains 0.57 e), In with 5 O has 13% (and gains 0.37 e), In with 5 O has 5% (and gains 0.16 e)", "closest_of_those_metals": "In–In at 3.30 Å, against 3.30 in the perfect film"}}, "search": "15 relaxations at neighbouring places, 11 NEBs and 13 saddles", "ionising": "It can give electrons to the conduction band. In r²SCAN the lowest such way found has its top 0.08 eV over the start. That is only an upper bound, and has no rate, since the band lies well over its true edge at this k-point.", "hops": "None with a converged saddle and its electrons trapped all the way was found within about 3.5 eV, which doesn't show that there is none.", "notes": ["The search went on past any minimum in which its electrons stayed on the same two metals, or in the same lone pair of a Sn, Sb or Ge, and counted that as its own site."]}], "note_on_the_runs": "A run of rough relaxations has up to four, with the time of all and the steps of the longest.", "run_times": ["rough r²SCAN relaxations of a search, in our DFT code, 8 runs (164 atoms): 505 to 2,392 s each on 4 vCPUs (AMD EPYC, Intel Xeon).", "rough r²SCAN bands, with their saddles and descents, in our DFT code, 39 runs (164 atoms): 293 to 6,894 s each on 4 vCPUs (AMD EPYC, Intel Xeon).", "r²SCAN saddle search and single point, in our DFT code, 4 runs (164 atoms): 423 to 1,536 s each on 8 vCPUs (AMD EPYC, Intel Xeon).", "single points in HSE06, DD-PBE0, HISS, with the search for lower states, in our DFT code, 6 runs (164 atoms): 48 to 65 s each on one H100.", "HSE06 saddle search and single point, in our DFT code, 3 runs (164 atoms): 34 to 43 s each on one H100.", "r²SCAN relaxation and single point, in our DFT code, 3 runs (164 atoms): 323 to 387 s each on 8 vCPUs (AMD EPYC).", "HSE06 relaxation and single point, in our DFT code, 3 runs (164 atoms): 23 to 41 s each on one H100.", "the whole cell's rough r²SCAN force constants, by finite differences, in our DFT code, 4 runs (164 atoms): 172 to 217 s each on one H100."]}